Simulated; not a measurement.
{"formula": "CsAs2Se4", "space_group": "P-1", "property": "Bader charges", "method": {"name": "r²SCAN+rVV10, with Bader's analysis of the density", "program": "our DFT code", "known_error": "In our tests on over 100 crystals, our DFT code's and VASP's mean charges of an element differed by 0.01 e in the median, and by about 0.3 e at most, in perchlorates, where our DFT code's match a calculation with all the electrons."}, "notes": ["Sites are numbered by element in the order of the structure's list, and are given only where an element's atoms differ by 0.05 e or more.", "A Bader charge is not an oxidation state: in a salt it's usually smaller, and in an alloy it also counts how the atoms share the space.", "Our own script averages the atoms' charges, and gives any maximum of the density on a bond between two like atoms of a non-metal or metalloid to those atoms.", "The remaining notes are on the crystal's structure and ground state.", "The gap in r²SCAN+rVV10 is typically 20 to 30% too narrow, by our tests."], "structure": {"cell": {"a": 6.628, "b": 6.544, "c": 9.739, "alpha": 88.89, "beta": 99.5, "gamma": 104.27}, "sites": [["Cs", "2i", 0.1666, 0.3277, 0.4334], ["As", "2i", 0.1843, 0.3552, 0.9515], ["As", "2i", 0.4011, 0.9002, 0.1728], ["Se", "2i", 0.0673, 0.8183, 0.2555], ["Se", "2i", 0.1581, 0.707, 0.9046], ["Se", "2i", 0.4154, 0.9103, 0.5918], ["Se", "2i", 0.479, 0.4178, 0.7894]], "relaxed_in": "r²SCAN+rVV10", "starting_structure": "a guess, made by putting other elements into another crystal's structure, and relaxing or resizing it with learned potentials"}, "values": {"mean_charges_e": {"Cs": 0.78, "As": 0.59, "Se": -0.49}, "charges_of_unlike_sites_e": {"Se1": -0.52, "Se2": -0.51, "Se3": -0.4, "Se4": -0.53}, "mean_basin_volumes_Å3": {"Cs": 35.0, "As": 21.8, "Se": 30.8}}, "ground_state": {"method": "r²SCAN+rVV10", "program": "our DFT code", "energy_above_hull_meV_per_atom": 6, "magnetic_order": "none"}, "run_times": {"this_property": ["Our DFT code, r²SCAN+rVV10 single point with Bader charges (14 atoms, 120 k-points): 17 s on 16 vCPUs (AMD EPYC)."]}}